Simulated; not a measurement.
{"formula": "Fr2KTmCl6", "space_group": "Fm-3m", "property": "effective masses", "method": {"name": "r²SCAN+rVV10 without spin–orbit coupling or phonons, as the bare bands' conductivity masses, averaged over each edge's carriers at 300 K", "program": "Our DFT code and BoltzTraP2 26.3.1"}, "notes": ["The distance to the next band is the least at one k-point, among the states within 0.1 eV of the edge.", "Spin–orbit coupling on its heavy atoms can change the masses markedly.", "Real 4f levels, which are left out, can lie within the gap, and then take the place of a band edge.", "Spin–orbit coupling splits a degenerate valence top, and in our tests on nine cubic crystals made the holes' density-of-states mass 1.8 times lighter.", "The remaining notes are on the crystal's structure and ground state.", "Nearly all the compounds of Fr from which the hull is built are copies of like elements' compounds, so a missing competing phase is likelier than usual.", "Tm is calculated as trivalent, with its 4f electrons held in the core, so their moment and levels are left out. Its PAW file is pslibrary's, regenerated with an added f projector that was set by agreement with VASP.", "Tm's empty 4f level may really lie below the conduction band, and narrow the gap.", "The gap in r²SCAN+rVV10 is usually too narrow, unless a real 4f level lies inside it.", "The ground state's values with spin–orbit coupling are our DFT code's without it, plus the changes that VASP finds in r²SCAN, since our DFT code can't add it with our PAW files that hold 4f electrons in the core."], "caution": "Some of these results are doubtful; see the notes after them.", "values": {"electron_mass_mₑ": 0.38, "electron_density_of_states_mass_mₑ": 0.38, "effective_density_of_conduction_states_at_300_K_per_cm3": 5.9e+18, "conduction_bottom_at": "Γ", "distance_to_the_next_conduction_band_eV": 0.18, "hole_mass_mₑ": 3.2, "hole_density_of_states_mass_mₑ": 11, "effective_density_of_valence_states_at_300_K_per_cm3": 9.4e+20, "valence_top_at": "Γ", "distance_to_the_next_valence_band_eV": 0.0}, "structure": {"cell": {"a": 11.03}, "sites": [["Fr", "8c", 0.25, 0.25, 0.25], ["K", "4a", 0, 0, 0], ["Tm", "4b", 0.5, 0.5, 0.5], ["Cl", "24e", 0.2665, 0, 0]], "relaxed_in": "r²SCAN+rVV10", "starting_structure": "a guess, made by putting other elements into another crystal's structure, with its cell estimated from like compounds, by learned potentials and a fit to DFT's volumes"}, "ground_state": {"method": "r²SCAN+rVV10", "program": "our DFT code", "energy_above_hull_meV_per_atom": 0, "magnetic_order_without_4f_moments": "none"}, "notes_on_the_results": {"notes": ["Three bands meet at the valence top, to within 5 meV."], "on_the_method": {"known_error": "We have no test on bands as narrow as its holes', whose masses depend strongly on the functional, and whose real carriers often hop as small polarons."}}, "run_times": {"this_property": ["Our DFT code, r²SCAN+rVV10 single point with band energies, 3 runs (10 atoms, 3×3×3 k-mesh): from 27 s (bands at 5 k-points) to 41 s (bands at 16 k-points) on 4 vCPUs (Intel Xeon), summing to 97 s.", "Our DFT code, r²SCAN+rVV10 single point with band energies, 4 runs (10 atoms, 3×3×3 k-mesh): from 11 s (bands at 76 k-points) to 50 s (bands at 320 k-points) on 16 vCPUs (Intel Xeon), summing to 1.9 min.", "BoltzTraP2, band interpolation and Boltzmann transport (10 atoms, 10 bands, 153 irreducible k-points): 7 s on 4 vCPUs (AMD EPYC).", "Together these used 38 vCPU-minutes."]}}